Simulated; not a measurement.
{"formula": "CaMg2At6", "space_group": "C2/m", "property": "Bader charges", "method": {"name": "r²SCAN+rVV10, with Bader's analysis of the density", "program": "our DFT code", "known_error": "In our tests on over 100 crystals, our DFT code's and VASP's mean charges of an element differed by 0.01 e in the median, and by about 0.3 e at most, in perchlorates, where our DFT code's match a calculation with all the electrons."}, "notes": ["Sites are numbered by element in the order of the structure's list, and are given only where an element's atoms differ by 0.05 e or more.", "A Bader charge is not an oxidation state: in a salt it's usually smaller, and in an alloy it also counts how the atoms share the space.", "Our own script averages the atoms' charges, and gives any maximum of the density on a bond between two like atoms of a non-metal or metalloid to those atoms.", "The values leave out spin–orbit coupling.", "The remaining notes are on the crystal's structure and ground state.", "Nearly all the compounds of At from which the hull is built are copies of like elements' compounds, so a missing competing phase is likelier than usual.", "Spin–orbit coupling, left out unless a result names it, is strong in At. In our r²SCAN tests it raised four astatides' formation energies by 0.2 eV per At atom, lowered KAtF₄'s by as much, and narrowed the astatides' gaps by up to 0.9 eV.", "The gap in r²SCAN+rVV10 is typically 20 to 30% too narrow, by our tests.", "With spin–orbit coupling a gap in r²SCAN+rVV10 is usually too narrow, so it needn't be nearer the real one than the gap without."], "structure": {"cell": {"a": 16.213, "b": 4.356, "c": 10.425, "beta": 105.4}, "sites": [["Ca", "2a", 0, 0, 0], ["Mg", "4i", 0.332, 0, 0.6635], ["At", "4i", 0.0333, 0, 0.3166], ["At", "4i", 0.3031, 0, 0.364], ["At", "4i", 0.3523, 0, 0.9625]], "relaxed_in": "r²SCAN+rVV10", "starting_structure": "a guess, made by putting other elements into another crystal's structure, with its cell estimated from like compounds, by learned potentials and a fit to DFT's volumes"}, "values": {"mean_charges_e": {"Ca": 1.47, "Mg": 1.65, "At": -0.79}, "charges_of_unlike_sites_e": {"At1": -0.8, "At2": -0.82, "At3": -0.77}, "mean_basin_volumes_Å3": {"Ca": 14.7, "Mg": 7.1, "At": 54.2}}, "ground_state": {"method": "r²SCAN+rVV10", "program": "our DFT code", "energy_above_hull_meV_per_atom": 10, "magnetic_order": "none"}, "run_times": {"this_property": ["Our DFT code, r²SCAN+rVV10 single point with Bader charges (9 atoms, 120 k-points): 25 s on 16 vCPUs (Intel Xeon)."]}}